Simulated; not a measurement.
{"material": "P6₃mc AlN(10-10) on Fm-3m GeTe(100)", "family": "junctions of semiconductors and insulators", "design": {"substrate": "GeTe Fm-3m", "film": "AlN", "fit": 1}, "method": "One abrupt interface between two stoichiometric slabs in vacuum, at 0 K, with the film strained to the substrate. Indices are on the axes of each space group's standard setting. Each crystal was relaxed beforehand in r²SCAN+rVV10 in VASP. The learned potential PET-MAD ranked its faces and endings, and with D3 chose the arrangement, and but for magnetic metals and some other magnets set the film's thinning and inner displacements and each slab's far face, which DFT holds as they are. r²SCAN+rVV10 in our DFT code (PAW, 480 eV, dipole correction) relaxed up to 6 Å on each side of the interface, and the same atoms of each slab alone, for up to three pairs of endings. The values are those of the pair with the highest work of separation less the cost of its two cuts, which is the potential's less what the bare slabs gain in DFT. Band edges are those of the unstrained bulk crystals in HSE06, plus any spin–orbit shift from r²SCAN in VASP, lined up by the atoms' potentials in each slab's middle, and followed to the interface along any field there.", "check_against_measurements": {"summary": "The valence offsets were compared with published measurements on 103 pairs, whatever face was measured, and the conduction offsets on 40, many of them derived from measured gaps. They were 0.91 and 0.93 eV off (root mean square). Half of the valence offsets were within 0.38 eV, but 19 missed by over 1 eV, and the worst by 3.9 eV. Sorted afterwards, those with a face that is said to be made neutral by a partly filled plane, or with a warning of a field, did no better than predicting no change, and those with a gap of over 6 eV were about 1.2 eV off. The work and the dipole are unchecked. About a fifth of the library was added after this comparison: most of its magnets, ordered alloys and semimetals, every crystal of over 24 atoms, and those with Pr, Nd or a noble gas.", "properties": {"valence offset": {"bar": "missed, with a mean error in a change of 0.92 eV, against a bar of 0.35 and 1.76 for predicting no change", "least_change_taken_as_resolved": "0.95 eV"}, "conduction offset": {"bar": "missed, with a mean error in a change of 0.70 eV, against a bar of 0.35 and 1.42 for predicting no change", "least_change_taken_as_resolved": "0.95 eV"}}}, "known_limit": "Our DFT code often warns that a k-mesh, which is shifted off Γ, lacks the crystal's symmetry. For 107 bulk crystals with that warning, the HSE06 gaps were within 0.1 eV of VASP's. Its effect on the slabs is untested.", "warnings": ["Spin–orbit coupling may close or invert GeTe's gap, which these edges don't allow for, so they may be out by a few tenths of an eV.", "Nothing tests how far the two crystals would react in time, or whether this interface could be grown. Other faces, endings or oxygen contents can give very different values."], "caution": "Some of these results are doubtful; see the notes after them.", "substrate": {"formula": "GeTe", "space_group": "Fm-3m", "lattice_lengths_A": [5.945, 5.945, 5.945], "face": "(100)", "cells_in_the_ending": 1, "outer_planes_before_relaxing": "GeTe, GeTe at 3.0 Å", "on_the_relaxed_bare_face": "each element's outermost atom lies at a depth of 0.0 Å for Te and 0.2 Å for Ge", "hse06_gap_eV": 0.28, "r2scan_rvv10_gap_without_spin_orbit_coupling_eV": 0.12, "spin_orbit_coupling_included": true, "bare_ionisation_energy_eV": 4.32, "bare_electron_affinity_eV": 4.04}, "film": {"formula": "AlN", "space_group": "P6_3mc", "lattice_lengths_A": [3.102, 3.102, 4.972], "face": "(10-10)", "cells_in_the_ending": 1, "outer_planes_before_relaxing": "AlN, AlN at 0.9 Å, AlN at 2.7 Å", "on_the_relaxed_bare_face": "each element's outermost atom lies at a depth of 0.0 Å for N and 0.2 Å for Al", "note": "The lattice lengths are the unstrained crystal's, and the bare levels the strained film's.", "hse06_gap_eV": 5.64, "r2scan_rvv10_gap_without_spin_orbit_coupling_eV": 4.88, "spin_orbit_coupling_included": false, "bare_ionisation_energy_eV": 6.82, "bare_electron_affinity_eV": 1.18}, "fit": "6 cells of AlN(10-10) on 5 of GeTe(100), with [1-210] along [001], in 88.3 Å² and 248 atoms; the film is strained by −0.4% and −4.2% in the plane and +1.4% along its normal", "values": {"valence_offset_eV": -3.14, "conduction_offset_eV": 2.23, "work_of_separation_J_per_m2": 1.21, "shortest_distance_across_A": 2.0, "interface_dipole_eV": -0.63, "alignment": "straddling (type I), with the lower conduction edge in GeTe and the higher valence edge in GeTe"}, "standard_errors": {}, "definitions": {"valence_offset_eV": "The film's valence edge less the substrate's.", "conduction_offset_eV": "The film's conduction edge less the substrate's.", "work_of_separation_J_per_m2": "The energy to part the interface into two relaxed slabs, with the film still strained.", "shortest_distance_across_A": "The shortest distance between an atom of the substrate and one of the film.", "interface_dipole_eV": "How far joining raises the film's levels against the substrate's, from where a common vacuum level puts them."}, "search": ["the learned potential PET-MAD, with D3's dispersion, relaxed 32 placings, and has a work of separation of 1.23 J/m² for this one", "GeTe ends, before relaxing and in one cell of its face, in GeTe, GeTe at 3.0 Å", "AlN ends, before relaxing and in one cell of its face, in AlN, AlN at 0.9 Å, AlN at 2.7 Å"], "other_endings": [], "bonding": "shortest distance across 2.00 Å (N–Ge, the film's atom first); contacts within 1.17 times their covalent radii and 0.7 Å of both atoms' shortest: N–Ge 4.5 per nm² at 2.00–2.09 Å, Al–Ge 3.4 per nm² at 2.62–2.72 Å, Al–Te 4.5 per nm² at 2.69–2.95 Å", "structure": {"cell_A": [[4.204, 4.204, 0.0], [-12.611, 8.407, 0.0], [0.0, 0.0, 53.76]], "symbols": "Ge Te Ge Te Ge Te Ge Te Ge Te Ge Te Ge Te Ge Te Ge Te Ge Te Ge Te Ge Te Ge Te Ge Te Ge Te Ge Te Ge Te Ge Te Ge Te Ge Te Ge Te Ge Te Ge Te Ge Te Ge Te Ge Te Ge Te Ge Te Ge Te Ge Te Ge Te Ge Te Ge Te Ge Te Ge Te Ge Te Ge Te Ge Te Ge Te Ge Te Al N Al N Al N Al N Al N Al N Al N Al N Al N Al N Al N Al N Al N Al N Al N Al N Al N Al N Al N Al N Al N Al N Al N Al N Al N Al N Al N Al N Al N Al N Al N Al N Al N Al N Al N Al N Al N Al N Al N Al N Al N Al N Al N Al N Al N Al N Al N Al N Al N Al N Al N Al N Al N Al N Al N Al N Al N Al N Al N Al N Al N Al N Al N Al N Al N Al N Al N Al N Al N Al N Al N Al N Al N Al N Al N Al N Al N Al N Al N Al N Al N Al N Al N Al N", "substrate_atoms": 80, "positions_from_the_learned_potential_A": [[-6.3, 10.68, 6.7], [-8.41, 8.29, 6.53], [-8.41, 8.5, 9.37], [-6.3, 10.41, 9.49], [-6.31, 10.51, 12.51], [-8.41, 8.41, 12.51], [-8.41, 8.41, 15.48], [-6.31, 10.51, 15.48], [-6.31, 10.51, 18.45], [-8.41, 8.41, 18.45], [-8.41, 8.41, 21.43], [-6.31, 10.51, 21.43], [-6.3, 10.73, 24.24], [-8.41, 8.37, 24.37], [-8.04, 7.4, 28.33], [-6.33, 10.48, 27.46], [-2.1, 6.47, 6.7], [-4.2, 4.08, 6.53], [-4.21, 4.3, 9.37], [-2.1, 6.2, 9.49], [-2.1, 6.31, 12.51], [-4.2, 4.2, 12.51], [-4.2, 4.2, 15.48], [-2.1, 6.31, 15.48], [-2.1, 6.31, 18.45], [-4.2, 4.2, 18.45], [-4.2, 4.2, 21.43], [-2.1, 6.31, 21.43], [-2.19, 6.55, 24.79], [-4.21, 4.16, 24.41], [-4.11, 3.51, 28.1], [-2.14, 6.1, 27.55], [-6.3, 6.47, 6.7], [-4.2, 8.29, 6.53], [-4.21, 8.5, 9.37], [-6.3, 6.2, 9.49], [-6.31, 6.31, 12.51], [-4.2, 8.41, 12.51], [-4.2, 8.41, 15.48], [-6.31, 6.31, 15.48], [-6.31, 6.31, 18.45], [-4.2, 8.41, 18.45], [-4.2, 8.41, 21.43], [-6.31, 6.31, 21.43], [-6.28, 6.52, 24.24], [-4.24, 8.4, 24.41], [-4.69, 8.4, 27.9], [-6.09, 6.09, 27.22], [2.1, 2.27, 6.7], [-8.41, 12.49, 6.53], [-0.0, 0.09, 9.37], [-10.51, 10.41, 9.49], [2.1, 2.1, 12.51], [0.0, 0.0, 12.51], [0.0, 0.0, 15.48], [2.1, 2.1, 15.48], [2.1, 2.1, 18.45], [0.0, 0.0, 18.45], [0.0, 0.0, 21.43], [2.1, 2.1, 21.43], [2.24, 2.26, 24.46], [-8.38, 12.59, 24.33], [-8.62, 12.3, 27.93], [-10.4, 10.29, 27.16], [-2.1, 2.27, 6.7], [0.0, 4.08, 6.53], [-0.0, 4.3, 9.37], [-2.1, 2.0, 9.49], [-2.1, 2.1, 12.51], [0.0, 4.2, 12.51], [0.0, 4.2, 15.48], [-2.1, 2.1, 15.48], [-2.1, 2.1, 18.45], [0.0, 4.2, 18.45], [0.0, 4.2, 21.43], [-2.1, 2.1, 21.43], [-2.18, 2.24, 24.24], [-0.04, 4.09, 24.65], [0.18, 3.64, 27.38], [-2.06, 1.75, 27.36], [2.44, 3.17, 47.0], [1.21, 4.4, 47.23], [-2.36, 1.66, 46.39], [-3.68, 2.99, 46.3], [3.57, 4.14, 44.47], [2.25, 5.46, 44.53], [-1.31, 2.72, 43.59], [-2.65, 4.06, 43.57], [2.53, 3.08, 41.79], [1.2, 4.41, 41.81], [-2.37, 1.68, 40.86], [-3.7, 3.01, 40.85], [3.58, 4.13, 39.07], [2.25, 5.46, 39.08], [-1.32, 2.73, 38.14], [-2.65, 4.06, 38.12], [2.53, 3.08, 36.34], [1.2, 4.41, 36.36], [-2.37, 1.68, 35.41], [-3.7, 3.01, 35.4], [3.58, 4.14, 33.63], [2.26, 5.47, 33.63], [-1.32, 2.74, 32.71], [-2.66, 4.05, 32.7], [2.52, 3.07, 30.86], [1.23, 4.43, 30.87], [-2.4, 1.74, 30.02], [-3.73, 3.02, 29.99], [-6.67, 8.08, 47.0], [-7.9, 9.3, 47.23], [-7.26, 10.77, 46.39], [-8.59, 12.1, 46.3], [-5.54, 9.05, 44.47], [-6.86, 10.37, 44.53], [-10.42, 7.63, 43.59], [-11.76, 8.96, 43.57], [-6.58, 7.99, 41.79], [-7.91, 9.32, 41.81], [-7.28, 10.79, 40.86], [-8.61, 12.12, 40.85], [-5.52, 9.04, 39.07], [-6.85, 10.37, 39.08], [-10.43, 7.64, 38.14], [-11.76, 8.97, 38.12], [-6.58, 7.99, 36.34], [-7.91, 9.32, 36.36], [-7.28, 10.79, 35.41], [-8.61, 12.12, 35.4], [-5.53, 9.03, 33.64], [-6.85, 10.36, 33.64], [-10.44, 7.65, 32.73], [-11.77, 8.96, 32.67], [-6.57, 7.97, 30.92], [-7.86, 9.32, 30.92], [-7.25, 10.8, 30.03], [-8.59, 12.1, 29.9], [-3.17, 4.57, 47.0], [-4.39, 5.8, 47.23], [-3.76, 7.27, 46.39], [-5.09, 8.6, 46.3], [-2.03, 5.54, 44.47], [-3.35, 6.86, 44.53], [-2.72, 8.33, 43.59], [-4.05, 9.66, 43.57], [-3.07, 4.48, 41.79], [-4.4, 5.81, 41.81], [-3.77, 7.29, 40.86], [-5.1, 8.62, 40.85], [-2.02, 5.53, 39.07], [-3.35, 6.86, 39.08], [-2.72, 8.34, 38.14], [-4.05, 9.67, 38.12], [-3.07, 4.48, 36.34], [-4.4, 5.81, 36.36], [-3.77, 7.29, 35.41], [-5.1, 8.62, 35.4], [-2.02, 5.53, 33.63], [-3.35, 6.86, 33.62], [-2.72, 8.34, 32.71], [-4.06, 9.65, 32.68], [-3.08, 4.49, 30.93], [-4.43, 5.79, 30.88], [-3.7, 7.24, 30.04], [-5.06, 8.51, 29.97], [0.34, 1.07, 47.0], [-0.89, 2.3, 47.23], [-0.25, 3.76, 46.39], [-1.58, 5.09, 46.3], [1.47, 2.04, 44.47], [0.15, 3.36, 44.53], [0.79, 4.83, 43.59], [-0.55, 6.16, 43.57], [0.43, 0.98, 41.79], [-0.9, 2.31, 41.81], [-0.27, 3.78, 40.86], [-1.6, 5.11, 40.85], [1.48, 2.03, 39.07], [0.15, 3.36, 39.08], [0.78, 4.83, 38.14], [-0.55, 6.16, 38.12], [0.43, 0.98, 36.34], [-0.9, 2.31, 36.36], [-0.27, 3.78, 35.41], [-1.6, 5.11, 35.4], [1.49, 2.03, 33.61], [0.16, 3.36, 33.62], [0.78, 4.84, 32.7], [-0.54, 6.17, 32.7], [0.45, 0.99, 30.87], [-0.89, 2.31, 30.88], [-0.33, 3.87, 30.07], [-1.61, 5.12, 30.1], [-8.77, 5.98, 47.0], [-10.0, 7.2, 47.23], [-9.36, 8.67, 46.39], [-10.69, 10.0, 46.3], [-7.64, 6.94, 44.47], [-8.96, 8.27, 44.53], [-8.32, 9.73, 43.59], [-9.65, 11.06, 43.57], [-8.68, 5.88, 41.79], [-10.01, 7.21, 41.81], [-9.38, 8.69, 40.86], [-10.71, 10.02, 40.85], [-7.63, 6.93, 39.07], [-8.96, 8.27, 39.08], [-8.33, 9.74, 38.14], [-9.66, 11.07, 38.12], [-8.68, 5.88, 36.34], [-10.01, 7.21, 36.36], [-9.38, 8.69, 35.41], [-10.71, 10.02, 35.4], [-7.64, 6.93, 33.63], [-8.95, 8.27, 33.63], [-8.33, 9.76, 32.72], [-9.65, 11.09, 32.66], [-8.72, 5.83, 30.92], [-9.99, 7.19, 30.94], [-9.41, 8.75, 30.13], [-10.68, 9.99, 30.04], [-1.06, 6.68, 47.0], [-2.29, 7.9, 47.23], [-5.86, 5.16, 46.39], [-7.19, 6.49, 46.3], [-4.13, 3.44, 44.47], [-5.46, 4.76, 44.53], [-4.82, 6.23, 43.59], [-6.15, 7.56, 43.57], [-0.97, 6.58, 41.79], [-2.3, 7.91, 41.81], [-5.87, 5.18, 40.86], [-7.21, 6.51, 40.85], [-4.12, 3.43, 39.07], [-5.45, 4.76, 39.08], [-4.82, 6.23, 38.14], [-6.15, 7.56, 38.12], [-0.97, 6.58, 36.34], [-2.3, 7.91, 36.36], [-5.87, 5.18, 35.41], [-7.21, 6.51, 35.4], [-4.12, 3.43, 33.64], [-5.45, 4.76, 33.63], [-4.83, 6.23, 32.71], [-6.16, 7.56, 32.68], [-0.98, 6.58, 30.93], [-2.27, 7.96, 30.89], [-5.94, 5.27, 29.97], [-7.31, 6.54, 30.0]], "relaxed_positions_A": [[-6.3, 10.68, 6.7], [-8.41, 8.29, 6.53], [-8.41, 8.5, 9.37], [-6.3, 10.41, 9.49], [-6.31, 10.51, 12.51], [-8.41, 8.41, 12.51], [-8.41, 8.41, 15.48], [-6.31, 10.51, 15.48], [-6.31, 10.51, 18.45], [-8.41, 8.41, 18.45], [-8.41, 8.41, 21.43], [-6.31, 10.51, 21.43], [-6.33, 10.77, 24.21], [-8.43, 8.41, 24.39], [-7.98, 7.36, 28.36], [-6.42, 10.49, 27.49], [-2.1, 6.47, 6.7], [-4.2, 4.08, 6.53], [-4.21, 4.3, 9.37], [-2.1, 6.2, 9.49], [-2.1, 6.31, 12.51], [-4.2, 4.2, 12.51], [-4.2, 4.2, 15.48], [-2.1, 6.31, 15.48], [-2.1, 6.31, 18.45], [-4.2, 4.2, 18.45], [-4.2, 4.2, 21.43], [-2.1, 6.31, 21.43], [-2.26, 6.55, 24.72], [-4.25, 4.19, 24.37], [-4.08, 3.47, 28.11], [-2.27, 6.23, 27.59], [-6.3, 6.47, 6.7], [-4.2, 8.29, 6.53], [-4.21, 8.5, 9.37], [-6.3, 6.2, 9.49], [-6.31, 6.31, 12.51], [-4.2, 8.41, 12.51], [-4.2, 8.41, 15.48], [-6.31, 6.31, 15.48], [-6.31, 6.31, 18.45], [-4.2, 8.41, 18.45], [-4.2, 8.41, 21.43], [-6.31, 6.31, 21.43], [-6.27, 6.55, 24.21], [-4.27, 8.44, 24.4], [-4.76, 8.39, 27.89], [-6.08, 5.88, 27.29], [2.1, 2.27, 6.7], [-8.41, 12.49, 6.53], [-0.0, 0.09, 9.37], [-10.51, 10.41, 9.49], [2.1, 2.1, 12.51], [0.0, 0.0, 12.51], [0.0, 0.0, 15.48], [2.1, 2.1, 15.48], [2.1, 2.1, 18.45], [0.0, 0.0, 18.45], [0.0, 0.0, 21.43], [2.1, 2.1, 21.43], [2.23, 2.29, 24.43], [-8.41, 12.64, 24.33], [-8.64, 12.25, 27.95], [-10.43, 10.27, 27.14], [-2.1, 2.27, 6.7], [0.0, 4.08, 6.53], [-0.0, 4.3, 9.37], [-2.1, 2.0, 9.49], [-2.1, 2.1, 12.51], [0.0, 4.2, 12.51], [0.0, 4.2, 15.48], [-2.1, 2.1, 15.48], [-2.1, 2.1, 18.45], [0.0, 4.2, 18.45], [0.0, 4.2, 21.43], [-2.1, 2.1, 21.43], [-2.19, 2.31, 24.22], [-0.08, 4.16, 24.64], [0.15, 3.57, 27.38], [-2.05, 1.74, 27.37], [2.47, 3.16, 47.06], [1.24, 4.38, 47.28], [-2.32, 1.65, 46.44], [-3.65, 2.98, 46.35], [3.6, 4.13, 44.53], [2.28, 5.45, 44.58], [-1.28, 2.71, 43.65], [-2.62, 4.04, 43.62], [2.56, 3.07, 41.84], [1.23, 4.4, 41.86], [-2.34, 1.67, 40.92], [-3.67, 3.0, 40.9], [3.62, 4.12, 39.12], [2.28, 5.45, 39.14], [-1.29, 2.72, 38.19], [-2.62, 4.05, 38.17], [2.56, 3.07, 36.4], [1.23, 4.4, 36.41], [-2.34, 1.67, 35.47], [-3.67, 3.0, 35.45], [3.61, 4.12, 33.67], [2.28, 5.45, 33.68], [-1.29, 2.72, 32.73], [-2.63, 4.03, 32.75], [2.56, 3.04, 30.89], [1.26, 4.41, 30.92], [-2.36, 1.72, 30.04], [-3.69, 3.0, 30.02], [-6.64, 8.06, 47.06], [-7.87, 9.29, 47.28], [-7.23, 10.75, 46.44], [-8.56, 12.08, 46.35], [-5.5, 9.03, 44.53], [-6.82, 10.35, 44.58], [-10.39, 7.61, 43.65], [-11.72, 8.95, 43.62], [-6.54, 7.97, 41.84], [-7.87, 9.3, 41.86], [-7.24, 10.77, 40.92], [-8.57, 12.1, 40.9], [-5.49, 9.02, 39.12], [-6.82, 10.35, 39.14], [-10.4, 7.62, 38.19], [-11.73, 8.95, 38.17], [-6.54, 7.97, 36.4], [-7.87, 9.3, 36.41], [-7.24, 10.77, 35.47], [-8.57, 12.1, 35.45], [-5.49, 9.01, 33.68], [-6.81, 10.35, 33.7], [-10.41, 7.63, 32.75], [-11.74, 8.94, 32.72], [-6.5, 7.97, 30.94], [-7.81, 9.31, 30.97], [-7.22, 10.79, 30.06], [-8.56, 12.07, 29.94], [-3.13, 4.56, 47.06], [-4.36, 5.79, 47.28], [-3.73, 7.25, 46.44], [-5.05, 8.58, 46.35], [-2.0, 5.53, 44.53], [-3.32, 6.85, 44.58], [-2.68, 8.31, 43.65], [-4.02, 9.65, 43.62], [-3.04, 4.47, 41.84], [-4.37, 5.8, 41.86], [-3.74, 7.27, 40.92], [-5.07, 8.6, 40.9], [-1.99, 5.52, 39.12], [-3.32, 6.85, 39.14], [-2.69, 8.32, 38.19], [-4.02, 9.65, 38.17], [-3.04, 4.47, 36.4], [-4.37, 5.8, 36.41], [-3.74, 7.27, 35.47], [-5.07, 8.6, 35.45], [-1.98, 5.51, 33.67], [-3.31, 6.85, 33.68], [-2.68, 8.32, 32.74], [-4.02, 9.63, 32.73], [-3.04, 4.46, 30.96], [-4.39, 5.77, 30.94], [-3.62, 7.17, 30.04], [-4.97, 8.47, 29.97], [0.37, 1.06, 47.06], [-0.86, 2.28, 47.28], [-0.22, 3.75, 46.44], [-1.55, 5.08, 46.35], [1.5, 2.03, 44.53], [0.18, 3.35, 44.58], [0.82, 4.81, 43.65], [-0.51, 6.14, 43.62], [0.46, 0.96, 41.84], [-0.87, 2.3, 41.86], [-0.24, 3.77, 40.92], [-1.57, 5.1, 40.9], [1.51, 2.02, 39.12], [0.18, 3.35, 39.14], [0.81, 4.82, 38.19], [-0.52, 6.15, 38.17], [0.46, 0.96, 36.4], [-0.87, 2.3, 36.41], [-0.24, 3.77, 35.47], [-1.57, 5.1, 35.45], [1.52, 2.01, 33.65], [0.19, 3.35, 33.68], [0.81, 4.82, 32.73], [-0.51, 6.16, 32.75], [0.48, 0.96, 30.89], [-0.85, 2.29, 30.93], [-0.29, 3.84, 30.05], [-1.56, 5.08, 30.19], [-8.74, 5.96, 47.06], [-9.97, 7.19, 47.28], [-9.33, 8.65, 46.44], [-10.66, 9.98, 46.35], [-7.61, 6.93, 44.53], [-8.93, 8.25, 44.58], [-8.29, 9.72, 43.65], [-9.62, 11.05, 43.62], [-8.65, 5.87, 41.84], [-9.98, 7.2, 41.86], [-9.35, 8.67, 40.92], [-10.68, 10.0, 40.9], [-7.59, 6.92, 39.12], [-8.92, 8.25, 39.14], [-8.3, 9.72, 38.19], [-9.63, 11.05, 38.17], [-8.65, 5.87, 36.4], [-9.98, 7.2, 36.41], [-9.35, 8.67, 35.47], [-10.68, 10.0, 35.45], [-7.6, 6.91, 33.66], [-8.92, 8.25, 33.68], [-8.29, 9.74, 32.75], [-9.62, 11.07, 32.72], [-8.67, 5.8, 30.94], [-9.95, 7.16, 30.98], [-9.35, 8.71, 30.13], [-10.63, 9.95, 30.12], [-1.03, 6.66, 47.06], [-2.26, 7.89, 47.28], [-5.83, 5.15, 46.44], [-7.16, 6.48, 46.35], [-4.1, 3.43, 44.53], [-5.42, 4.75, 44.58], [-4.79, 6.21, 43.65], [-6.12, 7.54, 43.62], [-0.94, 6.57, 41.84], [-2.27, 7.9, 41.86], [-5.84, 5.17, 40.92], [-7.17, 6.5, 40.9], [-4.09, 3.42, 39.12], [-5.42, 4.75, 39.14], [-4.79, 6.22, 38.19], [-6.12, 7.55, 38.17], [-0.94, 6.57, 36.4], [-2.27, 7.9, 36.41], [-5.84, 5.17, 35.47], [-7.17, 6.5, 35.45], [-4.09, 3.42, 33.69], [-5.42, 4.75, 33.69], [-4.79, 6.21, 32.74], [-6.11, 7.54, 32.72], [-0.94, 6.56, 30.96], [-2.23, 7.94, 30.94], [-5.9, 5.25, 30.01], [-7.25, 6.53, 30.06]], "largest_force_eV_per_A": 0.056}, "notes_on_the_results": {"warnings": ["The joined cell has rearranged, moving an atom of Ge in GeTe by 1.5 Å, and another search could end elsewhere."]}, "run_times": ["structure search with the learned potential PET-MAD and D3 (248 atoms): 370 s on 16 vCPUs (Intel Xeon).", "r²SCAN+rVV10 potentials and edges of a bulk crystal in our DFT code, 2 runs (2 to 4 atoms): 3 to 4 s each on 16 vCPUs (AMD EPYC).", "HSE06 band edges of a bulk crystal in our DFT code, 2 runs (2 to 4 atoms): 5 to 8 s each on 16 vCPUs (AMD EPYC, Intel Xeon).", "r²SCAN+rVV10 relaxation of a slab in our DFT code, 3 runs (80 to 248 atoms): 138 to 1,427 s each on 16 vCPUs (AMD EPYC).", "r²SCAN+rVV10 single point of a slab in our DFT code, 3 runs (80 to 248 atoms): 40 to 482 s each on 16 vCPUs (AMD EPYC, Intel Xeon)."]}